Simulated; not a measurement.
{"series": "W clusters on α-cristobalite SiO₂(101) with 4.9 F per nm²", "what_changes": "the number of atoms", "about": "These values are gathered from the members' own records, and the series may have further members that aren't given here. A pair of members is compared in the methods that have both. The methods disagree on it if two put it in opposite orders, each by more than any stated margin, and it's otherwise too close to tell if one is within that margin. Signs are counted likewise. A percentage is null where the mean size is within the margin. Agreement between methods doesn't show that they're right.", "quantities": [{"quantity": "binding of the last atom, against a lone adatom, in eV", "methods_and_checks": ["Slab DFT in our DFT code, on the lowest flat and heaped clusters that a search with learned potentials and DFT found. Each semilocal method relaxed those, and any hybrid's or VASP's values are single points. A positive binding is a gain. One that breaks or much stretches a bond of the slab counts as reacted, and is used only where no other was found, or where most clusters react. A cluster is heaped if an atom sits on top of others, or stands over 1.2 Å above one and clearly further from the slab, so an upright one counts. Any other is called flat, and can be tilted, puckered or even three-dimensional. Either may be a saddle. This method missed our own marks against measurements. In r²SCAN+rVV10, dimers' binding on metals had a median error of 47% (0.09 eV; always guessing the measured median gives 34%), too strong in 6 of 14, with the right sign in 10 of 11 changes over 0.1 eV. Lone atoms' binding, nearly all on metals, had a median error of 26% (0.53 eV; always guessing the measured median gives 15%), too strong in 21 of 26, with the right sign in 48 of 62 changes over 0.1 eV. Whether the flat cluster of six is the lower gave the observed wetting in 50 of 59 pairs, and wrongly said 'wets' in 9 and 'does not wet' in 0, while guessing that metals alone are wetted gets 50. No nitride, silica or passivated face was among these. The search can miss a form's lowest cluster, and the slab, its mesh or a sheet's cell can be too small. A search of twice the effort from another seed, on 25 random pairs whose surface mostly stays intact, ended over 0.1 eV lower for 8 of 129 structures and as much higher for 1 (by at most 1.2 eV, or 11% of that one's binding against free atoms). It found 6 forms that the first hadn't, and missed 3. With a denser mesh (and a metal one layer thicker) or a wider sheet, the binding per atom of 12 clusters of four against free atoms moved by at most 0.09 eV (2%). Heaped less flat moved by at most 0.11 eV (10% of its mean size), but for one case whose new search missed the lowest heap, by 2.0 eV."], "members": [{"member": "2 atoms", "note": "Its flat form's atoms differ in height by 1.1 Å, so that form isn't a level layer. A reacted structure lies 0.8 eV lower in r²SCAN+rVV10. Its own record lists doubts.", "r²SCAN+rVV10": 4.32, "PBEsol": 6.36, "rev-vdW-DF2": 5.77, "HSE06+D3(BJ)": 3.67}, {"member": "3 atoms", "note": "Its flat form's atoms differ in height by 1.1 Å, so that form isn't a level layer. A reacted structure lies 1.8 eV lower in r²SCAN+rVV10. Its own record lists doubts.", "r²SCAN+rVV10": 4.57, "PBEsol": 5.77}, {"member": "6 atoms", "note": "A reacted structure lies 2.5 eV lower in r²SCAN+rVV10. Its own record lists doubts.", "r²SCAN+rVV10": 5.66, "PBEsol": 6.89}], "agreement": {"margin": 0.05, "all methods": {"on_each_member's_sign": {"agree": 3, "disagree": 0}, "on_each_pair's_order": {"agree": 2, "disagree": 1}}, "PBEsol against r²SCAN+rVV10": {"on_each_member's_sign": {"agree": 3, "disagree": 0}, "on_each_pair's_order": {"agree": 2, "disagree": 1}, "mean_difference": 1.49, "mean_absolute_difference_as_percent_of_the_mean_size": 30.7, "mean_absolute_difference_in_changes_between_members_as_percent_of_their_mean_size": 62.7}}}, {"quantity": "energy per atom over the bulk metal, in eV", "methods_and_checks": ["Slab DFT in our DFT code, on the lowest flat and heaped clusters that a search with learned potentials and DFT found. Each semilocal method relaxed those, and any hybrid's or VASP's values are single points. A positive binding is a gain. One that breaks or much stretches a bond of the slab counts as reacted, and is used only where no other was found, or where most clusters react. A cluster is heaped if an atom sits on top of others, or stands over 1.2 Å above one and clearly further from the slab, so an upright one counts. Any other is called flat, and can be tilted, puckered or even three-dimensional. Either may be a saddle. This method missed our own marks against measurements. In r²SCAN+rVV10, dimers' binding on metals had a median error of 47% (0.09 eV; always guessing the measured median gives 34%), too strong in 6 of 14, with the right sign in 10 of 11 changes over 0.1 eV. Lone atoms' binding, nearly all on metals, had a median error of 26% (0.53 eV; always guessing the measured median gives 15%), too strong in 21 of 26, with the right sign in 48 of 62 changes over 0.1 eV. Whether the flat cluster of six is the lower gave the observed wetting in 50 of 59 pairs, and wrongly said 'wets' in 9 and 'does not wet' in 0, while guessing that metals alone are wetted gets 50. No nitride, silica or passivated face was among these. The search can miss a form's lowest cluster, and the slab, its mesh or a sheet's cell can be too small. A search of twice the effort from another seed, on 25 random pairs whose surface mostly stays intact, ended over 0.1 eV lower for 8 of 129 structures and as much higher for 1 (by at most 1.2 eV, or 11% of that one's binding against free atoms). It found 6 forms that the first hadn't, and missed 3. With a denser mesh (and a metal one layer thicker) or a wider sheet, the binding per atom of 12 clusters of four against free atoms moved by at most 0.09 eV (2%). Heaped less flat moved by at most 0.11 eV (10% of its mean size), but for one case whose new search missed the lowest heap, by 2.0 eV."], "members": [{"member": "2 atoms", "note": "Its flat form's atoms differ in height by 1.1 Å, so that form isn't a level layer. A reacted structure lies 0.8 eV lower in r²SCAN+rVV10. Its own record lists doubts.", "r²SCAN+rVV10": 5.94, "PBEsol": 5.89, "rev-vdW-DF2": 5.62}, {"member": "3 atoms", "note": "Its flat form's atoms differ in height by 1.1 Å, so that form isn't a level layer. A reacted structure lies 1.8 eV lower in r²SCAN+rVV10. Its own record lists doubts.", "r²SCAN+rVV10": 5.13, "PBEsol": 5.02}, {"member": "5 atoms", "note": "A reacted structure lies 1.9 eV lower in r²SCAN+rVV10. Its own record lists doubts.", "r²SCAN+rVV10": 3.96, "PBEsol": 3.83}, {"member": "6 atoms", "note": "A reacted structure lies 2.5 eV lower in r²SCAN+rVV10. Its own record lists doubts.", "r²SCAN+rVV10": 3.7, "PBEsol": 3.56}], "agreement": {"margin": 0.04, "all methods": {"on_each_member's_sign": {"agree": 4, "disagree": 0}, "on_each_pair's_order": {"agree": 6, "disagree": 0}}, "PBEsol against r²SCAN+rVV10": {"on_each_member's_sign": {"agree": 4, "disagree": 0}, "on_each_pair's_order": {"agree": 6, "disagree": 0}, "mean_difference": -0.108, "mean_absolute_difference_as_percent_of_the_mean_size": 2.3, "mean_absolute_difference_in_changes_between_members_as_percent_of_their_mean_size": 3.7}}}]}